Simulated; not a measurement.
{"formula": "PdP2O7", "space_group": "P2_1/c", "property": "lattice thermal conductivity", "of": {"temperature_K": 600}, "method": {"name": "the phonons' Boltzmann equation with three-phonon, four-phonon and isotope scattering, and wave-like tunnelling between branches, on forces from r²SCAN", "program": "The DFT code, phono3py 4.13 and FourPhonon 1.3, with our own scripts for the force constants", "known_error": "In our test of r²SCAN near 300 K on 44 crystals that are bonded in three dimensions, it lay typically 13% above single crystals' measured values and 50% above polycrystals', and one in ten was off by a factor of 2."}, "notes": ["The crystal is taken as perfectly ordered, and any mixing of its elements on one kind of site, as in a solid solution, would usually lower the conductivity, and greatly if their masses differ widely.", "The conductivity is a mean over directions, for the perfect lattice as it is at 0 K, whether or not that survives to this temperature.", "The force constants were fitted to the forces in 70 randomly displaced supercells, with Born charges found by perturbation theory with r²SCAN.", "The strongest bonds set the cubic forces' share, which says little of a loosely held atom.", "The carriers' medians are weighted by the heat that each mode carries, and that of the free path needn't be the product of the other two. These medians follow whichever modes still carry the heat, so more scattering can raise them.", "Branches are counted from the lowest at each wavevector.", "The phonons' mesh has 125 wavevectors, and a listed mode's share of the heat is that of all its equivalent wavevectors together. The modes nearest Γ also stand for the longer waves that the mesh misses, so their shares, and those of the lowest frequencies, depend on the mesh. The four-phonon rates are sampled at random, so the lifetime and share of a mode that is scattered mostly that way can be far off.", "Tunnelling between branches is in the conductivity, and is left out of the shares of the heat and of the medians.", "An element's sites are numbered in the order in which the structure lists them.", "Wavevectors q are in the reciprocal axes of the conventional cell.", "The remaining notes are on the crystal's structure and ground state.", "In our tests on compounds of Rh, Ir, Pd, Pt or Au with oxygen or a halogen, the gap in r²SCAN was typically 30 to 50% narrower than HSE06's, which may itself be too wide."], "structure": {"cell": {"a": 7.101, "b": 7.869, "c": 9.391, "beta": 113.19}, "sites": [["Pd", "2a", 0, 0, 0], ["Pd", "2d", 0.5, 0, 0.5], ["P", "4e", 0.0676, 0.1782, 0.3199], ["P", "4e", 0.3453, 0.747, 0.2078], ["O", "4e", 0.0576, 0.1866, 0.1544], ["O", "4e", 0.1226, 0.1412, 0.8829], ["O", "4e", 0.1513, 0.6301, 0.1821], ["O", "4e", 0.199, 0.0352, 0.4207], ["O", "4e", 0.277, 0.5996, 0.6011], ["O", "4e", 0.4472, 0.7142, 0.8809], ["O", "4e", 0.5007, 0.6372, 0.1761]], "relaxed_in": "r²SCAN", "starting_structure": "a guess, made by putting other elements into another crystal's structure, and relaxing or resizing it with learned potentials"}, "values": {"conductivity_W_per_m_K": 3.3, "conductivity_by_axis_W_per_m_K": {"a": 3.1, "b": 2.9, "c": 4.1}, "principal_conductivities_W_per_m_K": [2.9, 3.0, 4.1], "isotopically_pure_conductivity_W_per_m_K": 3.3, "conductivity_in_100_nm_grains_W_per_m_K": 2.6, "conductivity_by_axis_within_one_100_nm_grain_W_per_m_K": {"a": 2.4, "b": 2.3, "c": 3.1}, "frequency_below_which_heat_is_carried_in_100_nm_grains_cm-1": {"50%": 66, "90%": 239}, "percent_of_heat_by_the_lowest_three_branches_in_100_nm_grains": 68, "lattice_thermal_diffusivity_mm2_per_s": 1.1, "isochoric_heat_capacity_MJ_per_m3_K": 2.93, "heat_carriers": {"median_free_path_nm": 32, "median_speed_km_per_s": 3.5, "median_lifetime_ps": 8.1, "percent_of_heat_capacity_that_carries_half_the_heat": 0.34}, "frequency_below_which_heat_is_carried_cm-1": {"50%": 57, "90%": 173}, "percent_of_heat_by_frequency_cm-1": {"0 to 50": 38, "50 to 100": 42, "100 to 150": 8, "150 to 200": 4, "200 to 250": 2, "250 to 300": 2, "300 to 350": 1, "over 350": 4}, "percent_of_heat_by_branch": {"1": 29, "2": 25, "3": 23, "4": 2, "5": 1, "6": 1, "7 to 120": 19}, "modes_that_carry_the_most_heat": [{"branch": 3, "at": "q = (0, 0, 1/5)", "equivalent_wavevectors": 2, "frequency_cm-1": 51, "speed_km_per_s": 6.4, "lifetime_ps": 16, "percent_of_heat": 5.3}, {"branch": 3, "at": "q = (1/5, 0, −1/5)", "equivalent_wavevectors": 2, "frequency_cm-1": 58, "speed_km_per_s": 5.8, "lifetime_ps": 13, "percent_of_heat": 4.5}, {"branch": 1, "at": "q = (1/5, 0, 0)", "equivalent_wavevectors": 2, "frequency_cm-1": 30, "speed_km_per_s": 3.0, "lifetime_ps": 46, "percent_of_heat": 4.3}, {"branch": 3, "at": "q = (0, 1/5, 0)", "equivalent_wavevectors": 2, "frequency_cm-1": 47, "speed_km_per_s": 5.3, "lifetime_ps": 14, "percent_of_heat": 3.7}, {"branch": 1, "at": "q = (0, 0, 1/5)", "equivalent_wavevectors": 2, "frequency_cm-1": 27, "speed_km_per_s": 3.6, "lifetime_ps": 35, "percent_of_heat": 3.6}, {"branch": 2, "at": "q = (0, 1/5, 0)", "equivalent_wavevectors": 2, "frequency_cm-1": 44, "speed_km_per_s": 4.8, "lifetime_ps": 15, "percent_of_heat": 3.5}, {"branch": 2, "at": "q = (0, 0, 1/5)", "equivalent_wavevectors": 2, "frequency_cm-1": 38, "speed_km_per_s": 4.8, "lifetime_ps": 18, "percent_of_heat": 3.5}, {"branch": 1, "at": "q = (1/5, 1/5, 0)", "equivalent_wavevectors": 4, "frequency_cm-1": 43, "speed_km_per_s": 3.6, "lifetime_ps": 14, "percent_of_heat": 3.1}], "heat_capacity_weighted_anharmonic_linewidth_percent_of_frequency": 3.1, "cubic_forces_at_classical_thermal_displacements_percent_of_harmonic": 19, "four_phonon_percent_of_heat_carrying_phonons_scattering": 27, "tunnelling_percent_of_conductivity": 22}, "ground_state": {"method": "r²SCAN", "program": "dft", "energy_above_hull_meV_per_atom": 0, "magnetic_order": "none"}, "notes_on_the_results": {"notes": ["The direction of the lowest principal value lies along b.", "The conductivity would be 37% higher without four-phonon scattering, and unchanged in the relaxation-time approximation.", "Our own correction for the longest sound waves, which phono3py's mesh samples poorly, gives 17% of the conductivity.", "The grains' walls are taken to scatter every phonon. The conductivity in grains includes 0.74 W/(m K) of tunnelling, which was calculated again with the walls' scattering added to the modes' widths. The values by axis within one grain include tunnelling.", "Tunnelling isn't calculated again for the mean values without four-phonon scattering and with one isotope of each element, but is held at 0.74 W/(m K).", "By the fitted force constants, the lowest optical mode at Γ is 98 cm⁻¹, with 91% of its kinetic energy on O (26% on O6 and 18% on O4); and the lowest mode of the waves that double the cell, at q = (0, 0, 1/2), is 66 cm⁻¹, moving the atoms mostly along a, with 43% of its kinetic energy on O, 34% on Pd (18% on Pd2 and 17% on Pd1) and 23% on P (12% on P2 and 11% on P1). A mode can be low because its atoms are heavy, so these shares needn't show which atom is held most loosely.", "A separate calculation of its harmonic spectrum, by frozen waves, found no imaginary mode at its own wavevectors."]}, "run_times": {"this_property": ["Drawing of randomly displaced supercells: 8 s on 4 vCPUs (AMD EPYC).", "r²SCAN single point, 74 runs: from 15 s (120 atoms, 6 k-points) to 2.0 min (200 atoms, 6 k-points) on 16 vCPUs, summing to 39 min.", "r²SCAN DFPT permittivity and Born charges with their ground state (40 atoms, 48 k-points, further k-points of its own for the field's response): 3.4 min on 16 vCPUs (AMD EPYC).", "phono3py and FourPhonon, phonon Boltzmann transport with three-phonon scattering and randomly sampled four-phonon processes, after a fit of force constants to given forces (40 atoms, 125 three-phonon q-points): 20 min on 16 vCPUs (AMD EPYC).", "Together these used 17 vCPU-hours."]}}